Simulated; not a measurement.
{"series": "Local modes of C_S–Ti_Mo in bulk 2H-MoS₂, by charge", "what_changes": "the charge", "about": "These values are gathered from the members' own records, and the series may have further members that aren't given here. A pair of members is compared in the methods that have both. The methods disagree on it if two put it in opposite orders, each by more than any stated margin, and it's otherwise too close to tell if one is within that margin. Signs are counted likewise. A percentage is null where the mean size is within the margin. Agreement between methods doesn't show that they're right.", "quantities": [{"quantity": "the harmonic wavenumber of the highest local vibrational mode of the defect's light atoms and their neighbours, in cm⁻¹", "methods_and_checks": ["Plane-wave PAW DFT in VASP, by finite displacements, in cells of 64 to 224 sites. Each method relaxes the defect itself, on one fixed lattice. A mode counts as local only outside the host's phonon bands, so a defect with none may still vibrate faster than one whose mode lies in a gap between them. Another method's value is for the mode that is highest in r²SCAN, though it may not be that method's own highest. It's r²SCAN's value times their ratio, which may be from a smaller cell or fewer k-points. A small v is a vacancy. For modes of heavier atoms, r²SCAN passed a check against 45 measured lines in semiconductors, with none in an oxide. It found no mode for one. Its harmonic values of the rest were 2.0% off on average and 9% at worst, and its changes between defects in one host were 8% off, with the right sign in 269 of the 270 that were over 3%. HSE06 was about 2% off, and PBEsol and RPBE 3 to 4% too low."], "members": [{"member": "-1", "note": "In r²SCAN it lies 37% above the host's phonon bands. The light atom with the largest share is C (86%), which is nearest to Mo at 2.01 Å and Mo at 2.01 Å.", "r²SCAN": 651.0, "HSE06": 655.0, "PBEsol": 638.0, "RPBE": 629.0}, {"member": "0", "note": "In r²SCAN it lies 40% above the host's phonon bands. The light atom with the largest share is C (89%), which is nearest to Mo at 1.99 Å and Mo at 1.99 Å.", "r²SCAN": 666.0, "HSE06": 675.0, "PBEsol": 651.0, "RPBE": 653.0}], "agreement": {"margin": 10.0, "all methods": {"on_each_member's_sign": {"agree": 2, "disagree": 0}, "on_each_pair's_order": {"agree": 1, "disagree": 0}}, "HSE06 against r²SCAN": {"on_each_member's_sign": {"agree": 2, "disagree": 0}, "on_each_pair's_order": {"agree": 1, "disagree": 0}, "mean_difference": 6.5, "mean_absolute_difference_as_percent_of_the_mean_size": 1.0, "mean_absolute_difference_in_changes_between_members_as_percent_of_their_mean_size": 33.3}, "PBEsol against r²SCAN": {"on_each_member's_sign": {"agree": 2, "disagree": 0}, "on_each_pair's_order": {"agree": 1, "disagree": 0}, "mean_difference": -14.0, "mean_absolute_difference_as_percent_of_the_mean_size": 2.1, "mean_absolute_difference_in_changes_between_members_as_percent_of_their_mean_size": 13.3}, "RPBE against r²SCAN": {"on_each_member's_sign": {"agree": 2, "disagree": 0}, "on_each_pair's_order": {"agree": 1, "disagree": 0}, "mean_difference": -17.5, "mean_absolute_difference_as_percent_of_the_mean_size": 2.7, "mean_absolute_difference_in_changes_between_members_as_percent_of_their_mean_size": 60.0}}}]}